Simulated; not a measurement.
{"formula": "Ba6Cu3N5", "space_group": "P4_2mc", "property": "orbital make-up of the electronic states", "method": {"name": "r²SCAN, with Löwdin's projections of the states", "program": "our DFT code", "known_error": "In our tests on 61 crystals, our DFT code and VASP agreed within 0.05 eV on a centre and 1 point on a share nine times in ten, but another choice of orbitals often changes a share by 10 to 60% of itself, and typically moves a centre by 0.1 eV, or by 0.3 for an early metal's d and 0.7 for a metal's p."}, "notes": ["Our DFT code projects the states on free atoms' orbitals, made orthogonal by Löwdin's method, and our own script averages over energy, so counts and shares are approximate.", "A shell's centre is the mean energy of the middle 80% of its filled states, over all its element's atoms, and its marks are the means around their 10% and 90% points. Its count includes its share of the bonds, so a formally empty shell has one too.", "What a shell has below the lowest energy that is counted, as in the 2s bands of N, O and F, is left out, so its count can be short.", "Energies are from the valence-band top, and states are counted down to −12 eV, or −17 for Ba 5p. A shell may have gaps between its marks, so its centre is a mean and needn't be a level. Weight in a distant band can pull a mark far out, and the centre too.", "The shares of the highest filled and the lowest empty state are means over any states that are degenerate with them. Those within 0.3 eV can differ, since a flatter band nearby can outweigh that state.", "The rest of the states lies in shells that aren't named, such as most elements' outer s, or in no orbital, as between the atoms. At the lowest empty state it is so large that the named shells are a poor description. Most metals' empty p shells aren't projected on, so their neighbours' counts and shares take in part of that weight.", "The empty d shell of Ba is projected on for the shares, and not for the counts.", "The d shell of Ba is wide enough to take in part of the neighbours' states, so its weight in the filled states can be too high.", "These states are calculated without spin–orbit coupling, which would split Ba 5p."], "values": {"filled_shells": {"Ba 5p": {"electrons_per_atom": 5.9, "centre_eV": -13.15, "lower_mark_eV": -14.4, "upper_mark_eV": -12.0}, "Cu 3d": {"electrons_per_atom": 9.5, "centre_eV": -2.87, "lower_mark_eV": -3.9, "upper_mark_eV": -1.3}, "N 2p": {"electrons_per_atom": 4.7, "centre_eV": -1.97, "lower_mark_eV": -4.1, "upper_mark_eV": -0.4}}, "shares_within_0.3_eV_of_the_valence_band_top_percent": {"N 2p": 56, "Cu 3d": 25, "Ba 5d": 13, "the rest": 5}, "shares_within_0.3_eV_of_the_conduction_band_bottom_percent": {"Ba 5d": 65, "N 2p": 6, "Cu 3d": 2, "the rest": 28}, "shares_of_the_highest_filled_state_percent": {"N 2p": 63, "Cu 3d": 23, "Ba 5d": 8, "the rest": 6}, "shares_of_the_lowest_empty_state_percent": {"Ba 5d": 44, "Cu 3d": 4, "N 2p": 1, "the rest": 51}}, "structure": {"cell": {"a": 9.062, "c": 7.675}, "sites": [["Ba", "2a", 0, 0, -0.011], ["Ba", "2c", 0, 0.5, 0], ["Ba", "8f", 0.2647, 0.3054, 0.6828], ["Cu", "2b", 0.5, 0.5, 0.4449], ["Cu", "4d", 0.3637, 0, 0.903], ["N", "2c", 0, 0.5, 0.5876], ["N", "4d", 0.2255, 0, 0.7235], ["N", "4e", 0.2966, 0.5, 0.9562]], "relaxed_in": "r²SCAN", "starting_structure": "a guess, made by putting other elements into another crystal's structure, and relaxing or resizing it with learned potentials"}, "ground_state": {"method": "r²SCAN", "program": "our DFT code", "energy_above_hull_meV_per_atom": 7, "magnetic_order": "none"}, "notes_on_the_results": {"notes": ["The highest energy at which Ba 5p holds most of the states is −11.72 eV, with no empty range between that and the next filled states.", "The remaining notes are on the crystal's structure and ground state.", "At its size, the gap in r²SCAN is typically 20 to 40% too narrow, by our tests, and can be under half the real one."]}, "run_times": {"this_property": ["Our DFT code, r²SCAN single point with density of states, 2 runs (28 atoms, 4×4×4 k-mesh, 288-point k-mesh for the density of states): 2.3 to 2.6 min each on 16 vCPUs (AMD EPYC).", "Of these, the runs added for the analysis of the shells (methods run: r²SCAN) used 37 vCPU-minutes.", "Of these, the runs added for the analysis of the band edges (methods run: r²SCAN) used 41 vCPU-minutes.", "A calculation may also rest on runs that weren't added for it."]}}